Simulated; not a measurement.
{"property": "how strain changes a point defect's energies", "host": "α-Al2O3", "formula": "Al2O3", "defect": "an interstitial H paired with an interstitial O", "symbol": "H_i–O_i", "method": "Plane-wave PAW DFT, in a supercell of 190 sites with one k-point away from Γ, Gaussian smearing of 0.01 eV and no symmetry, at 0 K and without vibrations, dispersion or spin–orbit coupling. Each charge starts from its own lowest site, structure and spin, which a search of many sites, rebonded shapes and random moves had found in r²SCAN and HSE06, without strain and with an older build. HSE06 relaxed the atoms to 0.005 eV/Å without strain, and to 0.01 at each strain of the series. DD-r²SCAN and r²SCAN each moved the atoms again, without strain. Each method has its own lattice and elastic constants, and its cutoff's middle is 510 eV in HSE06, 570 eV in DD-r²SCAN and 570 eV in r²SCAN. DD-r²SCAN is a dielectric-dependent global hybrid on r²SCAN, whose 32.2% of exact exchange is the inverse of r²SCAN's optical permittivity. G₀W₀ gives only the slope of the host's gap, on r²SCAN's orbitals and lattice and among 4×4×4 k-points. Each relaxed cell was searched for lower electronic states. A strained one starts from the unstrained structure and magnetic order, so another form may come lower under strain. Dipoles come from the stress less the perfect supercell's, averaged over the defect's own symmetry. Charged formation energies have Kumagai and Oba's correction, with r²SCAN's static permittivity and its slope in the strain. Their dipoles take the band edge's own slope, in place of the program's estimated offset.", "known_error": "Against measurements, and as a share of their mean size, HSE06 missed the volumes of 12 dopants in Si, Ge, GaAs and diamond by 20% on average, the pressure shifts of 16 levels in Si, Ge, GaAs and InP by 19%, and the traceless dipoles of 6 defects in Si and diamond by 26%, with every clear sign right. Most of those levels' shifts are largely the band's own. No other host was checked, and so no oxide or nitride.", "definitions": "Strain and stress are positive in tension. The conventional cell's a lies along x and its b in the plane of x and y, and tensors are listed as xx, yy, zz, yz, xz and xy. The elastic dipole is minus the formation energy's slope in the strain, with the atoms' chemical potentials fixed. The relaxation volume is that energy's slope in the pressure, where 1 Å³ is 6.24 meV/GPa. It's the crystal's change of volume at a fixed number of sites. An atom's listed neighbours are only its nearest, and may leave out bonds that are over about a tenth longer. A charged defect's values depend on where its electrons go, and have the Fermi level tied to the valence band's top unless they name the conduction band. Where a strain splits either edge, dipoles and slopes take its mean, while the series takes the highest valence state and the lowest conduction one. Under biaxial strain the crystal is a film on the named plane with a free face, and under uniaxial stress a bar along the named direction with free sides, both by linear elasticity. Slopes are for the printed orientation under each equivalent plane or direction. The series takes at each sign the one that lowers the energy most, as if the defect could turn. Each charge is oriented and turned by itself, so the difference of two charges' printed slopes needn't be a level's. The values hold only for the printed form and its copies under the host's symmetry. Any form on an unlike site or along an unlike bond wasn't strained, though it can lie close in energy and have slopes of the other sign.", "notes": ["By the search it can also take the charge -3, +2 and +3, at which it wasn't strained."], "host_crystal": {"space_group": "R-3c", "a_b_c_Å": {"HSE06": [4.753, 4.753, 12.98], "DD-r²SCAN": [4.719, 4.719, 12.89], "r²SCAN": [4.759, 4.759, 12.996]}, "volume_per_atom_Å3": {"HSE06": 8.46, "DD-r²SCAN": 8.29, "r²SCAN": 8.5}, "bulk_modulus_GPa": {"HSE06": 258, "DD-r²SCAN": 277, "r²SCAN": 255}, "elastic_constants_in_HSE06_GPa": {"C11": 500, "C12": 166, "C13": 121, "C14": 21, "C24": -21, "C33": 503, "C44": 150, "C56": 21, "C66": 167}, "band_gap_eV": {"HSE06": 8.17, "DD-r²SCAN": 10.51, "r²SCAN": 7.15}, "gap_under_pressure_meV_per_GPa": {"HSE06": 51.3, "DD-r²SCAN": 50.2, "r²SCAN": 49.6, "G₀W₀": 56.8}, "dipole_to_add_per_unit_charge_for_the_conduction_band_in_HSE06_eV": [17.6, 17.6, 5.3, 0.0, 0.0, 0.0]}, "states": [{"charge": 1, "net_spin_μB": 0, "structure_in_HSE06": {"point_group_within_0.1_Å": "1", "in_words": "One H lies between the sites, with 1 O at 1.04 Å. One O has 1 O at 1.42 Å and 2 Al at 1.83 to 1.97 Å, and lies 0.71 Å from a site of O, which in the perfect crystal has 4 neighbours at a mean 1.91 Å. One O has 1 H at 1.36 Å, 1 O at 1.42 Å and 2 Al at 1.86 to 1.99 Å, and lies 0.74 Å from a site of O, which in the perfect crystal has 4 neighbours at a mean 1.91 Å. The host's other largest moves are Al by 0.31 Å.", "nearest_atoms_Å": ["O 0.34 -0.68 -0.88", "O 0.30 0.46 -0.04", "H -0.64 0.22 0.92", "O -1.24 -0.13 1.69", "Al -0.50 -1.79 0.30", "Al -0.53 1.42 -1.40", "Al 1.96 -0.18 -1.88", "Al 1.97 -0.06 0.92"]}, "Bader_charges_and_volumes_in_HSE06": "H +0.63 e and 0.9 Å³; O -0.87 e and 8.8 Å³; O -0.89 e and 8.4 Å³; the perfect host's Al +2.59 e and 3.1 Å³; the perfect host's O -1.72 e and 12.0 Å³", "elastic_dipole_eV": {"HSE06": [11.5, 21.0, 20.6, 4.0, 1.0, -1.8], "DD-r²SCAN": [12.0, 22.0, 21.4, 4.4, 1.0, -1.9], "r²SCAN": [11.5, 21.0, 20.9, 4.1, 1.0, -1.7]}, "relaxation_volume_Å3": {"HSE06": 11.1, "DD-r²SCAN": 10.7, "r²SCAN": 11.2}, "relaxation_volume_with_the_Fermi_level_at_the_conduction_band_Å3": {"HSE06": 19.3, "DD-r²SCAN": 18.8, "r²SCAN": 19.2}, "slopes_of_the_formation_energy": {"meV_per_%_of_biaxial_strain": {"(0 0 1)": {"HSE06": -226, "DD-r²SCAN": -236, "r²SCAN": -227}}, "meV_per_%_of_strain_under_uniaxial_stress": {"[1 0 0]": {"HSE06": -10, "DD-r²SCAN": -11, "r²SCAN": -11}, "[0 1 0]": {"HSE06": -136, "DD-r²SCAN": -142, "r²SCAN": -135}, "[1 1 0]": {"HSE06": -92, "DD-r²SCAN": -97, "r²SCAN": -94}}}}, {"charge": -1, "net_spin_μB": 0, "structure_in_HSE06": {"point_group_within_0.1_Å": "1", "in_words": "One H lies between the sites, with 1 O at 0.99 Å. One O lies between the sites, with 4 Al at 1.82 to 1.99 Å and 2 O at 2.07 to 2.14 Å. One O lies between the sites, with 1 H at 0.99 Å, 3 Al at 1.88 to 1.92 Å, 1 O at 2.07 Å and 1 O at 2.25 Å. A site of O, which in the perfect crystal has 4 neighbours at a mean 1.91 Å, is empty, with 2 Al at 1.68 to 1.78 Å and 2 Al at 2.04 Å from its middle. The host's other largest moves are O by 0.39 Å, O by 0.36 Å and Al by 0.36 Å.", "nearest_atoms_Å": ["O 0.05 -0.70 -1.34", "O 0.12 0.35 0.44", "H -0.54 0.44 1.17", "Al -0.43 -1.47 0.24", "Al -0.53 1.18 -1.13", "Al 1.81 -0.20 -1.72", "Al 1.82 -0.01 1.16", "Al -0.45 -1.35 -3.02", "O 1.37 -1.74 -2.67", "O 1.17 1.48 2.08", "O -1.53 0.15 -2.65"]}, "Bader_charges_and_volumes_in_HSE06": "H +0.62 e and 0.9 Å³; O -1.71 e and 10.0 Å³; O -1.58 e and 9.7 Å³", "elastic_dipole_eV": {"HSE06": [19.3, 23.9, 18.0, 9.0, -1.5, -6.3], "DD-r²SCAN": [20.2, 25.0, 18.9, 9.4, -1.7, -6.6], "r²SCAN": [19.5, 24.1, 18.2, 9.1, -1.5, -6.4]}, "relaxation_volume_Å3": {"HSE06": 12.6, "DD-r²SCAN": 12.3, "r²SCAN": 12.9}, "relaxation_volume_with_the_Fermi_level_at_the_conduction_band_Å3": {"HSE06": 4.4, "DD-r²SCAN": 4.3, "r²SCAN": 4.9}, "slopes_of_the_formation_energy": {"meV_per_%_of_biaxial_strain": {"(0 0 1)": {"HSE06": -345, "DD-r²SCAN": -361, "r²SCAN": -351}}, "meV_per_%_of_strain_under_uniaxial_stress": {"[1 0 0], [1 1 0]": {"HSE06": -75, "DD-r²SCAN": -79, "r²SCAN": -77}, "[0 1 0]": {"HSE06": -213, "DD-r²SCAN": -223, "r²SCAN": -217}}}}], "levels": [{"transition": "(+1/-1)", "above_the_valence_band_eV": {"HSE06": 3.54, "DD-r²SCAN": 4.6, "r²SCAN": 2.69}, "growth_of_its_distance_from_the_valence_band_meV_per_GPa": {"HSE06": 5, "DD-r²SCAN": 5, "r²SCAN": 5}, "growth_of_its_distance_from_the_conduction_band_meV_per_GPa": {"HSE06": 46, "DD-r²SCAN": 45, "r²SCAN": 45}}], "agreement_of_the_methods": "Each of the defect's volumes and slopes has 3 methods. Of the 13 that aren't close to zero, they agree on every sign, and their range is a median 4% of the largest size. They agree on the order of the charges' volumes.", "series_in_HSE06": {"hydrostatic_pressure": {"volume_change_%": [-1.5, 0.0, 1.5], "pressure_GPa": [3.99, 0.0, -3.74], "band_gap_eV": [8.369, 8.17, 7.973], "charge_+1": {"change_in_formation_energy_meV": [271, 0, -264], "the_same_at_the_conduction_band_meV": [470, 0, -461], "mean_distance_from_H_to_its_1_nearest_O_Å": [1.041, 1.037, 1.034], "mean_distance_from_O_to_its_1_nearest_O_Å": [1.417, 1.419, 1.421], "mean_distance_from_O_to_its_1_nearest_H_Å": [1.342, 1.359, 1.375]}, "charge_-1": {"change_in_formation_energy_meV": [306, 0, -304], "mean_distance_from_H_to_its_1_nearest_O_Å": [0.983, 0.987, 0.99], "mean_distance_from_O_to_its_4_nearest_Al_Å": [1.884, 1.887, 1.889], "mean_distance_from_O_to_its_1_nearest_H_Å": [0.983, 0.987, 0.99]}, "(+1/-1)_above_the_valence_band_eV": [3.559, 3.541, 3.521]}, "biaxial_strain_on_(0 0 1)": {"strain_%": [-2.0, -1.0, 0.0, 1.0, 2.0], "stress_GPa": [-13.01, -6.29, 0.0, 5.88, 11.37], "volume_change_per_unit_strain": 1.52, "band_gap_eV": [8.594, 8.408, 8.17, 7.843, 7.519], "rise_of_the_valence_top_beyond_its_mean_slope_meV": [222, 88, 0, -2, -6], "charge_+1": {"change_in_formation_energy_meV": [666, 313, 0, -228, -457], "the_same_at_the_conduction_band_meV": [1090, 551, 0, -555, -1108], "mean_distance_from_H_to_its_1_nearest_O_Å": [1.044, 1.041, 1.037, 1.034, 1.03], "mean_distance_from_O_to_its_1_nearest_O_Å": [1.42, 1.419, 1.419, 1.42, 1.42], "mean_distance_from_O_to_its_1_nearest_H_Å": [1.328, 1.345, 1.359, 1.371, 1.384]}, "charge_-1": {"change_in_formation_energy_meV": [454, 253, 0, -346, -696], "mean_distance_from_H_to_its_1_nearest_O_Å": [0.967, 0.979, 0.987, 0.993, 1.0], "mean_distance_from_O_to_its_4_nearest_Al_Å": [1.879, 1.882, 1.887, 1.894, 1.903], "mean_distance_from_O_to_its_1_nearest_H_Å": [0.967, 0.979, 0.987, 0.993, 1.0]}, "(+1/-1)_above_the_valence_band_eV": [3.435, 3.511, 3.541, 3.482, 3.422]}, "uniaxial_stress_along_[1 0 0]_unless_another_is_named": {"strain_%": [-1.0, 0.0, 1.0], "stress_GPa": [-4.3, 0.0, 4.23], "volume_change_per_unit_strain": 0.53, "band_gap_eV": [8.242, 8.17, 8.053], "rise_of_the_valence_top_beyond_its_mean_slope_meV": [40, 0, 0], "charge_+1": {"direction": ["[1 0 0]", null, "[0 1 0]"], "change_in_formation_energy_meV": [53, 0, -142], "the_same_at_the_conduction_band_meV": [125, 0, -259], "mean_distance_from_H_to_its_1_nearest_O_Å": [1.037, 1.037, 1.034], "mean_distance_from_O_to_its_1_nearest_O_Å": [1.419, 1.419, 1.418], "mean_distance_from_O_to_its_1_nearest_H_Å": [1.355, 1.359, 1.362]}, "charge_-1": {"direction": ["[1 0 0]", null, "[0 1 0]"], "change_in_formation_energy_meV": [34, 0, -215], "mean_distance_from_H_to_its_1_nearest_O_Å": [0.986, 0.987, 0.992], "mean_distance_from_O_to_its_4_nearest_Al_Å": [1.885, 1.887, 1.887], "mean_distance_from_O_to_its_1_nearest_H_Å": [0.986, 0.987, 0.992]}, "(+1/-1)_above_the_valence_band_eV": [3.532, 3.541, 3.504]}}, "run_times": ["HSE06 relaxation and search for lower states of the perfect supercell, in the DFT code (190 atoms): 35 s on one H200.", "HSE06 relaxation and search for lower states, in the DFT code (192 atoms): 33 s on one H100.", "HSE06 relaxations and searches for lower states under strain of the perfect supercell, in the DFT code (190 atoms): 43 s on one H100.", "HSE06 relaxations and searches for lower states under strain of the perfect supercell, in the DFT code, 3 runs (190 atoms): 38 to 74 s each on one H200.", "HSE06 relaxations and searches for lower states under strain, in the DFT code, 2 runs (192 atoms): 141 to 163 s each on one H200.", "HSE06 relaxation and search for lower states, in the DFT code (192 atoms): 24 s on one H200.", "DD-r²SCAN relaxation and search for lower states of the perfect supercell, in the DFT code (190 atoms): 36 s on one H200.", "DD-r²SCAN relaxation and search for lower states, in the DFT code, 2 runs (192 atoms): 35 s each on one H200.", "r²SCAN relaxation and search for lower states of the perfect supercell, in the DFT code (190 atoms): 118 s on 8 vCPUs (AMD EPYC).", "r²SCAN relaxation and search for lower states, in the DFT code, 2 runs (192 atoms): 140 to 159 s each on 8 vCPUs (AMD EPYC)."]}